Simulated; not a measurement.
{"series": "The size of Mn on a site of Al in crystals with a gap, at the charge +1", "what_changes": "the host", "about": "These values are gathered from the members' own records, and the series may have further members that aren't given here. A pair of members is compared in the methods that have both. The methods disagree on it if two put it in opposite orders, each by more than any stated margin, and it's otherwise too close to tell if one is within that margin. Signs are counted likewise. A percentage is null where the mean size is within the margin. Agreement between methods doesn't show that they're right.", "quantities": [{"quantity": "the relaxation volume with the Fermi level tied to the conduction band's edge, in Å³", "methods_and_checks": ["Plane-wave PAW DFT, from supercells' stresses, with each method on its own lattice. Against measurements, and as a share of their mean size, HSE06 missed the volumes of 12 dopants in Si, Ge, GaAs and diamond by 20% on average, the pressure shifts of 16 levels in Si, Ge, GaAs and InP by 19%, and the traceless dipoles of 6 defects in Si and diamond by 26%, with every clear sign right. Most of those levels' shifts are largely the band's own. No other host was checked, and so no oxide or nitride."], "members": [{"member": "rhombohedral LaAlO3", "HSE06": -0.6, "DD-r²SCAN": -0.5, "r²SCAN": 0.1}, {"member": "wurtzite AlN", "HSE06": 7.7, "DD-r²SCAN": 7.9, "r²SCAN": 7.6}, {"member": "zinc-blende AlAs", "HSE06": 0.3, "DD-r²SCAN": 0.0, "r²SCAN": -2.1}, {"member": "α-Al2O3", "HSE06": 9.5, "DD-r²SCAN": 9.3, "r²SCAN": 9.5}], "agreement": {"margin": 0.7, "all methods": {"on_each_member's_sign": {"agree": 2, "disagree": 0, "too_close_to_tell": 2}, "on_each_pair's_order": {"agree": 5, "disagree": 1}}, "DD-r²SCAN against HSE06": {"on_each_member's_sign": {"agree": 2, "disagree": 0, "too_close_to_tell": 2}, "on_each_pair's_order": {"agree": 5, "disagree": 0, "too_close_to_tell": 1}, "mean_difference": -0.05, "mean_absolute_difference_as_percent_of_the_mean_size": 4.4, "mean_absolute_difference_in_changes_between_members_as_percent_of_their_mean_size": 4.8}, "r²SCAN against HSE06": {"on_each_member's_sign": {"agree": 2, "disagree": 0, "too_close_to_tell": 2}, "on_each_pair's_order": {"agree": 5, "disagree": 1}, "mean_difference": -0.45, "mean_absolute_difference_as_percent_of_the_mean_size": 17.7, "mean_absolute_difference_in_changes_between_members_as_percent_of_their_mean_size": 24.9}}}]}